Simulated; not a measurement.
{"formula": "Ra5SiI5", "space_group": "C2/m", "property": "plasma frequency and Fermi velocity", "method": {"name": "r²SCAN+rVV10", "program": "The DFT code and BoltzTraP2 26.3.1", "known_error": "In our tests on 28 metals, its plasma frequencies missed the measured ones by 13% in the median and were mostly too high, most of all in the magnets Fe and FeSn, at 1.7 and 2.6 times the measured."}, "notes": ["BoltzTraP2 interpolated the bands from 826 irreducible k-points. The sums over the Fermi surface are at 300 K, without spin–orbit coupling. The plasma frequency is Drude's, unscreened. All electrons are taken to have one mean free path λ, which isn't calculated. Correlations that make electrons heavier are left out.", "The remaining notes are on the crystal's structure and ground state.", "Nearly all the compounds of Ra from which the hull is built are copies of like elements' compounds, so a missing competing phase is likelier than usual."], "structure": {"cell": {"a": 16.034, "b": 7.118, "c": 10.158, "beta": 109.07}, "sites": [["Ra", "2a", 0, 0, 0], ["Ra", "4i", 0.3462, 0, 0.1513], ["Ra", "4i", 0.3484, 0, 0.6903], ["Si", "2b", 0, 0.5, 0], ["I", "2d", 0, 0.5, 0.5], ["I", "4i", 0.1624, 0, 0.8178], ["I", "4i", 0.177, 0, 0.3398]], "relaxed_in": "r²SCAN+rVV10", "starting_structure": "a guess, made by putting other elements into another crystal's structure, with its cell estimated from like compounds, by learned potentials and a fit to DFT's volumes"}, "values": {"plasma_frequency_eV": 1.84, "rms_fermi_velocity_1e5_m_per_s": 4.16, "resistivity_times_mean_free_path_1e-16_ohm_m2": 61.8, "lowest_plasma_frequency_eV": 1.59, "highest_plasma_frequency_eV": 2.08, "resistivity_times_mean_free_path_along_best_axis_1e-16_ohm_m2": 50.2, "resistivity_times_mean_free_path_along_worst_axis_1e-16_ohm_m2": 76.3}, "ground_state": {"method": "r²SCAN+rVV10", "program": "dft", "energy_above_hull_meV_per_atom": 47, "magnetic_order": "none"}, "notes_on_the_results": {"notes": ["The plasma frequency is 2.08 eV along b, 1.81 at 15° from a and 1.59 at 15° from the normal to the ab plane, with a root mean square of 1.84. On their own k-mesh, these sums have 0.37 states per eV and atom at the Fermi level.", "The resistivity times λ is 50.2 × 10⁻¹⁶ Ω m² along b, 64.5 at 16° from a and 76.3 at 16° from the normal to the ab plane, with a harmonic mean of 61.8.", "The remaining notes are on the crystal's structure and ground state.", "The ground state's Fermi level lies about 0.4 eV above a gap of about 0.3 eV, with 1 electron between them for every 11 atoms."]}, "run_times": {"this_property": ["r²SCAN+rVV10 single point with band energies, 7 runs (11 atoms, 100 k-points): from 63 s (bands at 40 k-points) to 4.4 min (bands at 826 k-points) on 16 vCPUs (Intel Xeon), summing to 16 min.", "BoltzTraP2, band interpolation and Boltzmann transport, 4 runs (11 atoms, 4 bands): from 2 s (40 irreducible k-points) to 4 s (826 irreducible k-points) on 4 vCPUs (Intel Xeon), summing to 13 s.", "Together these used 4.2 vCPU-hours."]}}